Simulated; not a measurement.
{"material": "Cmcm V₂B₃(010) on 4H SiC(10-10)", "family": "metals on semiconductors and insulators", "design": {"substrate": "SiC 4H", "film": "V2B3", "fit": 1}, "method": "One abrupt interface between two stoichiometric slabs in vacuum, at 0 K, with the film strained to the substrate. Indices are on the axes of each space group's standard setting. Each crystal was relaxed beforehand in r²SCAN+rVV10 in VASP. The learned potential PET-MAD ranked its faces and endings, and with D3 chose the arrangement, and but for magnetic metals and some other magnets set the film's thinning and inner displacements and each slab's far face, which DFT holds as they are. r²SCAN+rVV10 in our DFT code (PAW, 480 eV, dipole correction) relaxed up to 6 Å on each side of the interface, and the same atoms of each slab alone, for up to three pairs of endings. The values are those of the pair with the highest work of separation less the cost of its two cuts, which is the potential's less what the bare slabs gain in DFT. Band edges are those of the unstrained bulk crystals in HSE06, plus any spin–orbit shift from r²SCAN in VASP, lined up by the atoms' potentials in each slab's middle, and followed to the interface along any field there.", "check_against_measurements": {"summary": "The barriers were compared with published measurements on 249 pairs, whatever face was measured and with a pair's two barriers related by its measured gap, and were 0.45 eV off for electrons and 0.53 for holes (root mean square), with the largest misses on wide gaps. Their differences between two substrates under one metal beat predicting none, though for electrons only narrowly without the gaps of over 5 eV, but those between two metals on one substrate didn't: they were 0.44 eV off against 0.38, though 70% of those measured at 0.2 eV or more had the right sign. The works were compared with those of 62 pairs, mostly from liquid drops on ceramics or glass and then raised by 28% (the median by which the solid metals' calculated surface energies exceed their liquids' measured surface tensions), and were 0.76 J/m² too high on average, most of all on nitrides, SiC and diamond, and their differences were worse than predicting none (1.04 against 0.54 J/m²). The dipole is unchecked. Where two metals' barriers were calculated to differ by 0.65 eV or more, the measured difference was typically a third of that, so a ranking of metals is the calculation's, and may not hold in real contacts. The 25 electron barriers that were calculated at 0.6 eV or less, with 1.5 eV or more for holes, were 0.5 eV too low on average. About a fifth of the library was added after this comparison: most of its magnets, ordered alloys and semimetals, every crystal of over 24 atoms, and those with Pr, Nd or a noble gas. Eleven electron barriers with those metals, seven of them Cr's, were then 0.77 eV off, or 0.43 without Cr on BN, which was 2.2 eV too low. Three more were stopped unfinished.", "properties": {"electron barrier": {"bar": "missed, with an error in a change of substrate of 0.63 eV, against a bar of 0.40 and 1.31 for predicting no change", "least_change_taken_as_resolved": "0.65 eV"}, "hole barrier": {"bar": "missed, with an error in a change of substrate of 0.80 eV, against a bar of 0.40 and 1.71 for predicting no change", "least_change_taken_as_resolved": "0.8 eV"}}, "failed": {"a barrier's change between two metals on one substrate": "an error of 0.44 eV, against a bar of 0.40 and 0.38 for predicting no change", "work of separation": "an error in a change of 1.04 J/m², against a bar of 0.45 and 0.54 for predicting no change"}}, "known_limit": "Against measurements of liquid metals on crystals with a gap, this method's works of separation did worse than predicting no change. They are those of ideal, clean faces, and can be many times the measured ones, above all on diamond, SiC and nitrides.", "warnings": ["Nothing tests how far the two crystals would react in time, or whether this interface could be grown. Other faces, endings or oxygen contents can give very different values."], "caution": "Some of these results are doubtful; see the notes after them.", "substrate": {"formula": "SiC", "space_group": "P6_3mc (4H)", "lattice_lengths_A": [3.074, 3.074, 10.063], "face": "(10-10)", "cells_in_the_ending": 1, "outer_planes_before_relaxing": "SiC, Si₂C₂ at 0.9 Å, SiC at 1.8 Å, SiC at 2.7 Å", "on_the_relaxed_bare_face": "each element's outermost atom lies at a depth of 0.0 Å for C and 0.1 Å for Si", "hse06_gap_eV": 3.14, "r2scan_rvv10_gap_without_spin_orbit_coupling_eV": 2.57, "spin_orbit_coupling_included": false, "bare_ionisation_energy_eV": 6.39, "bare_electron_affinity_eV": 3.25}, "film": {"formula": "V2B3", "space_group": "Cmcm", "lattice_lengths_A": [3.02, 18.328, 2.968], "face": "(010)", "cells_in_the_ending": 1, "outer_planes_before_relaxing": "V, B at 0.7 Å, B at 1.6 Å, V at 2.5 Å", "on_the_relaxed_bare_face": "each element's outermost atom lies at a depth of 0.0 Å for V and 0.6 Å for B", "note": "The lattice lengths are the unstrained crystal's, and the bare levels the strained film's.", "bare_work_function_eV": 4.17}, "fit": "7 cells of V₂B₃(010) on 2 of SiC(10-10), with [100] along [1-210], in 61.9 Å² and 252 atoms; the film is strained by +1.8% and −3.1% in the plane and +0.2% along its normal", "values": {"electron_barrier_eV": 1.43, "hole_barrier_eV": 1.71, "work_of_separation_J_per_m2": 4.25, "shortest_distance_across_A": 1.67, "interface_dipole_eV": -0.51}, "standard_errors": {}, "definitions": {"electron_barrier_eV": "The substrate's conduction edge less the Fermi level.", "hole_barrier_eV": "The Fermi level less the substrate's valence edge.", "work_of_separation_J_per_m2": "The energy to part the interface into two relaxed slabs, with the film still strained.", "shortest_distance_across_A": "The shortest distance between an atom of the substrate and one of the film.", "interface_dipole_eV": "How far joining raises the film's levels against the substrate's, from where a common vacuum level puts them."}, "search": ["the learned potential PET-MAD, with D3's dispersion, relaxed 32 placings, and has a work of separation of 4.59 J/m² for this one", "SiC ends, before relaxing and in one cell of its face, in SiC, Si₂C₂ at 0.9 Å, SiC at 1.8 Å, SiC at 2.7 Å", "V₂B₃ ends, before relaxing and in one cell of its face, in V, B at 0.7 Å, B at 1.6 Å, V at 2.5 Å"], "other_endings": [], "bonding": "shortest distance across 1.67 Å (B–C, the film's atom first); contacts within 1.17 times their covalent radii and 0.7 Å of both atoms' shortest: B–C 1.6 per nm² at 1.67 Å, B–Si 3.2 per nm² at 2.05–2.23 Å, V–C 14.5 per nm² at 2.15–2.62 Å, V–Si 22.6 per nm² at 2.40–2.90 Å", "structure": {"cell_A": [[3.074, 0.0, 0.0], [0.0, 20.126, 0.0], [0.0, 0.0, 50.4]], "symbols": "Si C Si Si C C Si C Si C Si Si C C Si C Si C Si Si C C Si C Si C Si Si C C Si C Si C Si Si C C Si C Si C Si Si C C Si C Si C Si Si C C Si C Si C Si Si C C Si C Si C Si Si C C Si C Si C Si Si C C Si C Si C Si Si C C Si C Si C Si Si C C Si C Si C Si Si C C Si C Si C Si Si C C Si C V B B V B B V B B V V B B V B B V B B V V B B V B B V B B V V B B V B B V B B V V B B V B B V B B V V B B V B B V B B V V B B V B B V B B V V B B V B B V B B V V B B V B B V B B V V B B V B B V B B V V B B V B B V B B V V B B V B B V B B V V B B V B B V B B V V B B V B B V B B V", "substrate_atoms": 112, "positions_from_the_learned_potential_A": [[1.54, 2.4, 7.51], [1.54, 0.69, 7.45], [3.07, 20.05, 8.05], [3.07, 5.07, 8.36], [3.07, 8.19, 8.29], [3.07, 3.26, 8.06], [1.54, 7.62, 9.03], [1.54, 5.69, 9.1], [0.0, 2.47, 10.01], [3.07, 0.63, 9.97], [1.54, 0.0, 10.84], [1.54, 5.05, 10.9], [1.54, 8.18, 10.88], [1.54, 3.17, 10.83], [3.07, 7.58, 11.74], [3.07, 5.66, 11.75], [1.54, 2.52, 12.64], [1.54, 0.62, 12.64], [3.07, 0.0, 13.52], [3.07, 5.03, 13.52], [3.07, 8.18, 13.52], [3.07, 3.15, 13.52], [1.54, 7.55, 14.41], [1.54, 5.66, 14.41], [0.0, 2.52, 15.3], [0.0, 0.62, 15.3], [1.54, 0.0, 16.19], [1.54, 5.03, 16.19], [1.54, 8.18, 16.19], [1.54, 3.15, 16.19], [3.07, 7.55, 17.07], [3.07, 5.66, 17.07], [1.54, 2.52, 17.96], [1.54, 0.62, 17.96], [3.07, 0.0, 18.85], [3.07, 5.03, 18.85], [3.07, 8.18, 18.85], [3.07, 3.15, 18.85], [1.54, 7.55, 19.74], [1.54, 5.66, 19.74], [0.0, 2.52, 20.66], [0.0, 0.63, 20.62], [1.54, 0.03, 21.51], [1.54, 5.01, 21.53], [1.54, 8.17, 21.51], [1.54, 3.14, 21.58], [0.0, 7.54, 22.38], [0.0, 5.65, 22.45], [1.54, 2.53, 23.43], [1.54, 0.65, 23.27], [0.0, 0.08, 24.17], [0.0, 5.01, 24.2], [0.0, 8.21, 24.11], [0.0, 3.12, 24.35], [1.54, 8.56, 25.08], [1.54, 5.48, 25.33], [1.54, 12.46, 7.51], [1.54, 10.76, 7.45], [3.07, 9.98, 8.05], [3.07, 15.13, 8.36], [3.07, 18.26, 8.29], [3.07, 13.32, 8.06], [1.54, 17.68, 9.03], [1.54, 15.75, 9.1], [0.0, 12.53, 10.01], [3.07, 10.69, 9.97], [1.54, 10.06, 10.84], [1.54, 15.11, 10.9], [1.54, 18.24, 10.88], [1.54, 13.23, 10.83], [3.07, 17.64, 11.74], [3.07, 15.73, 11.75], [1.54, 12.58, 12.64], [1.54, 10.69, 12.64], [3.07, 10.06, 13.52], [3.07, 15.1, 13.52], [3.07, 18.24, 13.52], [3.07, 13.21, 13.52], [1.54, 17.61, 14.41], [1.54, 15.72, 14.41], [0.0, 12.58, 15.3], [0.0, 10.69, 15.3], [1.54, 10.06, 16.19], [1.54, 15.1, 16.19], [1.54, 18.24, 16.19], [1.54, 13.21, 16.19], [3.07, 17.61, 17.07], [3.07, 15.72, 17.07], [1.54, 12.58, 17.96], [1.54, 10.69, 17.96], [3.07, 10.06, 18.85], [3.07, 15.1, 18.85], [3.07, 18.24, 18.85], [3.07, 13.21, 18.85], [1.54, 17.61, 19.74], [1.54, 15.72, 19.74], [0.0, 12.59, 20.63], [0.0, 10.69, 20.6], [1.54, 10.07, 21.47], [1.54, 15.1, 21.48], [1.54, 18.26, 21.51], [1.54, 13.22, 21.5], [0.0, 17.63, 22.37], [3.07, 15.73, 22.33], [1.54, 12.61, 23.3], [1.54, 10.75, 23.19], [3.07, 10.29, 24.14], [3.07, 14.99, 24.04], [0.0, 18.31, 24.14], [3.07, 13.15, 24.2], [1.54, 17.51, 24.87], [1.54, 15.72, 24.81], [1.53, 8.54, 42.95], [3.07, 9.98, 42.47], [3.07, 8.54, 41.48], [1.54, 9.98, 40.56], [0.0, 8.54, 39.75], [0.0, 9.98, 38.87], [1.54, 8.54, 38.02], [0.0, 9.98, 37.15], [3.07, 8.54, 36.2], [1.54, 9.98, 35.55], [0.0, 8.54, 33.89], [1.54, 9.98, 33.24], [1.54, 8.54, 32.29], [0.0, 9.98, 31.42], [1.54, 8.53, 30.57], [1.54, 9.97, 29.73], [0.0, 8.51, 28.85], [1.54, 9.98, 28.03], [1.54, 8.53, 27.1], [0.0, 10.03, 26.54], [1.53, 11.42, 42.95], [3.07, 12.85, 42.47], [3.07, 11.42, 41.48], [1.54, 12.85, 40.56], [0.0, 11.42, 39.75], [0.0, 12.85, 38.87], [1.54, 11.42, 38.02], [0.0, 12.85, 37.15], [3.07, 11.41, 36.2], [1.54, 12.85, 35.55], [0.0, 11.42, 33.89], [1.54, 12.85, 33.24], [1.54, 11.42, 32.29], [0.0, 12.85, 31.42], [1.54, 11.42, 30.58], [1.54, 12.86, 29.71], [0.0, 11.43, 28.89], [1.54, 12.86, 27.98], [1.54, 11.44, 27.08], [0.0, 12.83, 26.3], [1.53, 14.29, 42.95], [3.07, 15.73, 42.47], [3.07, 14.29, 41.48], [1.54, 15.73, 40.56], [0.0, 14.29, 39.75], [0.0, 15.73, 38.87], [1.54, 14.29, 38.02], [0.0, 15.73, 37.15], [3.07, 14.29, 36.2], [1.54, 15.73, 35.55], [0.0, 14.29, 33.89], [1.54, 15.73, 33.24], [1.54, 14.29, 32.29], [0.0, 15.73, 31.42], [1.54, 14.29, 30.58], [1.54, 15.74, 29.71], [0.0, 14.29, 28.86], [1.54, 15.74, 28.0], [1.54, 14.28, 27.1], [0.0, 15.72, 26.47], [1.53, 17.17, 42.95], [3.07, 18.6, 42.47], [3.07, 17.17, 41.48], [1.54, 18.6, 40.56], [0.0, 17.17, 39.75], [0.0, 18.6, 38.87], [1.54, 17.17, 38.02], [0.0, 18.6, 37.15], [3.07, 17.17, 36.2], [1.54, 18.6, 35.55], [0.0, 17.17, 33.89], [1.54, 18.6, 33.24], [1.54, 17.17, 32.29], [0.0, 18.6, 31.42], [1.54, 17.17, 30.58], [1.54, 18.62, 29.71], [0.0, 17.18, 28.85], [1.54, 18.65, 27.99], [1.54, 17.22, 27.09], [0.0, 18.71, 26.41], [1.53, 20.04, 42.95], [3.07, 1.35, 42.47], [3.07, 20.04, 41.48], [1.54, 1.35, 40.56], [0.0, 20.04, 39.75], [0.0, 1.35, 38.87], [1.54, 20.04, 38.02], [0.0, 1.35, 37.15], [3.07, 20.04, 36.2], [1.54, 1.35, 35.55], [0.0, 20.04, 33.89], [1.54, 1.35, 33.24], [1.54, 20.04, 32.29], [0.0, 1.35, 31.42], [1.54, 20.04, 30.59], [1.54, 1.36, 29.72], [0.0, 20.06, 28.88], [1.54, 1.35, 27.99], [1.54, 20.09, 27.06], [0.0, 1.43, 26.38], [1.53, 2.79, 42.95], [3.07, 4.23, 42.47], [3.07, 2.79, 41.48], [1.54, 4.23, 40.56], [0.0, 2.79, 39.75], [0.0, 4.23, 38.87], [1.54, 2.79, 38.02], [0.0, 4.23, 37.15], [3.07, 2.79, 36.2], [1.54, 4.23, 35.55], [0.0, 2.79, 33.89], [1.54, 4.23, 33.24], [1.54, 2.79, 32.29], [0.0, 4.23, 31.42], [1.54, 2.79, 30.58], [1.54, 4.23, 29.71], [0.0, 2.79, 28.87], [1.54, 4.21, 28.0], [1.54, 2.77, 27.12], [0.0, 4.11, 26.44], [1.53, 5.67, 42.95], [3.07, 7.1, 42.47], [3.07, 5.67, 41.48], [1.54, 7.1, 40.56], [0.0, 5.67, 39.75], [0.0, 7.1, 38.87], [1.54, 5.67, 38.02], [0.0, 7.1, 37.15], [3.07, 5.66, 36.2], [1.54, 7.1, 35.55], [0.0, 5.67, 33.89], [1.54, 7.1, 33.24], [1.54, 5.67, 32.29], [0.0, 7.1, 31.42], [1.54, 5.67, 30.58], [1.54, 7.09, 29.68], [0.0, 5.65, 28.85], [1.54, 7.06, 27.94], [1.54, 5.6, 27.02], [0.0, 7.02, 26.27]], "relaxed_positions_A": [[1.54, 2.4, 7.51], [1.54, 0.69, 7.45], [3.07, 20.05, 8.05], [3.07, 5.07, 8.36], [3.07, 8.19, 8.29], [3.07, 3.26, 8.06], [1.54, 7.62, 9.03], [1.54, 5.69, 9.1], [0.0, 2.47, 10.01], [3.07, 0.63, 9.97], [1.54, 0.0, 10.84], [1.54, 5.05, 10.9], [1.54, 8.18, 10.88], [1.54, 3.17, 10.83], [3.07, 7.58, 11.74], [3.07, 5.66, 11.75], [1.54, 2.52, 12.64], [1.54, 0.62, 12.64], [3.07, 0.0, 13.52], [3.07, 5.03, 13.52], [3.07, 8.18, 13.52], [3.07, 3.15, 13.52], [1.54, 7.55, 14.41], [1.54, 5.66, 14.41], [0.0, 2.52, 15.3], [0.0, 0.62, 15.3], [1.54, 0.0, 16.19], [1.54, 5.03, 16.19], [1.54, 8.18, 16.19], [1.54, 3.15, 16.19], [3.07, 7.55, 17.07], [3.07, 5.66, 17.07], [1.54, 2.52, 17.96], [1.54, 0.62, 17.96], [3.07, 0.0, 18.85], [3.07, 5.03, 18.85], [3.07, 8.18, 18.85], [3.07, 3.15, 18.85], [1.54, 7.55, 19.74], [1.54, 5.66, 19.74], [0.0, 2.52, 20.66], [0.0, 0.63, 20.63], [1.54, 0.02, 21.52], [1.54, 5.01, 21.53], [1.54, 8.17, 21.51], [1.54, 3.14, 21.57], [0.0, 7.53, 22.39], [0.0, 5.64, 22.45], [1.54, 2.54, 23.42], [1.54, 0.65, 23.29], [0.0, 0.07, 24.19], [0.0, 5.01, 24.23], [0.0, 8.2, 24.11], [0.0, 3.11, 24.34], [1.54, 8.57, 25.07], [1.54, 5.5, 25.38], [1.54, 12.46, 7.51], [1.54, 10.76, 7.45], [3.07, 9.98, 8.05], [3.07, 15.13, 8.36], [3.07, 18.26, 8.29], [3.07, 13.32, 8.06], [1.54, 17.68, 9.03], [1.54, 15.75, 9.1], [0.0, 12.53, 10.01], [3.07, 10.69, 9.97], [1.54, 10.06, 10.84], [1.54, 15.11, 10.9], [1.54, 18.24, 10.88], [1.54, 13.23, 10.83], [3.07, 17.64, 11.74], [3.07, 15.73, 11.75], [1.54, 12.58, 12.64], [1.54, 10.69, 12.64], [3.07, 10.06, 13.52], [3.07, 15.1, 13.52], [3.07, 18.24, 13.52], [3.07, 13.21, 13.52], [1.54, 17.61, 14.41], [1.54, 15.72, 14.41], [0.0, 12.58, 15.3], [0.0, 10.69, 15.3], [1.54, 10.06, 16.19], [1.54, 15.1, 16.19], [1.54, 18.24, 16.19], [1.54, 13.21, 16.19], [3.07, 17.61, 17.07], [3.07, 15.72, 17.07], [1.54, 12.58, 17.96], [1.54, 10.69, 17.96], [3.07, 10.06, 18.85], [3.07, 15.1, 18.85], [3.07, 18.24, 18.85], [3.07, 13.21, 18.85], [1.54, 17.61, 19.74], [1.54, 15.72, 19.74], [0.0, 12.58, 20.63], [0.0, 10.68, 20.6], [1.54, 10.06, 21.48], [1.54, 15.1, 21.48], [1.54, 18.25, 21.51], [1.54, 13.22, 21.51], [0.0, 17.62, 22.38], [3.07, 15.73, 22.34], [1.54, 12.6, 23.3], [1.54, 10.74, 23.19], [3.07, 10.29, 24.15], [3.07, 14.97, 24.05], [0.0, 18.31, 24.15], [3.07, 13.15, 24.19], [1.54, 17.5, 24.89], [1.54, 15.7, 24.84], [1.53, 8.54, 43.0], [3.07, 9.98, 42.51], [3.07, 8.54, 41.52], [1.54, 9.98, 40.6], [0.0, 8.54, 39.79], [0.0, 9.98, 38.92], [1.54, 8.54, 38.06], [0.0, 9.98, 37.19], [3.07, 8.54, 36.24], [1.54, 9.98, 35.6], [0.0, 8.54, 33.93], [1.54, 9.98, 33.29], [1.54, 8.54, 32.33], [0.0, 9.98, 31.47], [1.54, 8.53, 30.61], [1.54, 9.97, 29.75], [0.0, 8.51, 28.86], [1.54, 9.98, 28.04], [1.54, 8.54, 27.12], [0.0, 10.02, 26.56], [1.53, 11.42, 43.0], [3.07, 12.85, 42.51], [3.07, 11.42, 41.52], [1.54, 12.86, 40.6], [0.0, 11.42, 39.79], [0.0, 12.86, 38.92], [1.54, 11.42, 38.06], [0.0, 12.85, 37.19], [3.07, 11.42, 36.24], [1.54, 12.85, 35.6], [0.0, 11.42, 33.93], [1.54, 12.85, 33.29], [1.54, 11.42, 32.33], [0.0, 12.86, 31.47], [1.54, 11.42, 30.62], [1.54, 12.86, 29.74], [0.0, 11.43, 28.9], [1.54, 12.86, 27.99], [1.54, 11.44, 27.1], [0.0, 12.84, 26.32], [1.53, 14.29, 43.0], [3.07, 15.73, 42.51], [3.07, 14.29, 41.52], [1.54, 15.73, 40.6], [0.0, 14.29, 39.79], [0.0, 15.73, 38.92], [1.54, 14.29, 38.06], [0.0, 15.73, 37.19], [3.07, 14.29, 36.24], [1.54, 15.73, 35.6], [0.0, 14.29, 33.93], [1.54, 15.73, 33.29], [1.54, 14.29, 32.33], [0.0, 15.73, 31.47], [1.54, 14.29, 30.62], [1.54, 15.74, 29.74], [0.0, 14.29, 28.87], [1.54, 15.74, 28.03], [1.54, 14.28, 27.11], [0.0, 15.72, 26.47], [1.53, 17.17, 43.0], [3.07, 18.6, 42.51], [3.07, 17.17, 41.52], [1.54, 18.61, 40.6], [0.0, 17.17, 39.79], [0.0, 18.61, 38.92], [1.54, 17.17, 38.06], [0.0, 18.6, 37.19], [3.07, 17.17, 36.24], [1.54, 18.6, 35.6], [0.0, 17.17, 33.93], [1.54, 18.6, 33.29], [1.54, 17.17, 32.33], [0.0, 18.61, 31.47], [1.54, 17.17, 30.62], [1.54, 18.62, 29.73], [0.0, 17.18, 28.88], [1.54, 18.65, 28.0], [1.54, 17.21, 27.11], [0.0, 18.67, 26.42], [1.53, 20.04, 43.0], [3.07, 1.35, 42.51], [3.07, 20.04, 41.52], [1.54, 1.36, 40.6], [0.0, 20.04, 39.79], [0.0, 1.36, 38.92], [1.54, 20.04, 38.06], [0.0, 1.35, 37.19], [3.07, 20.04, 36.24], [1.54, 1.35, 35.6], [0.0, 20.04, 33.93], [1.54, 1.35, 33.29], [1.54, 20.04, 32.33], [0.0, 1.36, 31.47], [1.54, 20.05, 30.62], [1.54, 1.36, 29.74], [0.0, 20.06, 28.88], [1.54, 1.35, 28.0], [1.54, 20.09, 27.06], [0.0, 1.47, 26.38], [1.53, 2.79, 43.0], [3.07, 4.23, 42.51], [3.07, 2.79, 41.52], [1.54, 4.23, 40.6], [0.0, 2.79, 39.79], [0.0, 4.23, 38.92], [1.54, 2.79, 38.06], [0.0, 4.23, 37.19], [3.07, 2.79, 36.24], [1.54, 4.23, 35.6], [0.0, 2.79, 33.93], [1.54, 4.23, 33.29], [1.54, 2.79, 32.33], [0.0, 4.23, 31.47], [1.54, 2.79, 30.61], [1.54, 4.23, 29.73], [0.0, 2.79, 28.87], [1.54, 4.22, 28.01], [1.54, 2.77, 27.13], [0.0, 4.12, 26.45], [1.53, 5.67, 43.0], [3.07, 7.1, 42.51], [3.07, 5.67, 41.52], [1.54, 7.11, 40.6], [0.0, 5.67, 39.79], [0.0, 7.11, 38.92], [1.54, 5.67, 38.06], [0.0, 7.1, 37.19], [3.07, 5.67, 36.24], [1.54, 7.1, 35.6], [0.0, 5.67, 33.93], [1.54, 7.1, 33.29], [1.54, 5.67, 32.33], [0.0, 7.11, 31.47], [1.54, 5.67, 30.61], [1.54, 7.09, 29.71], [0.0, 5.66, 28.87], [1.54, 7.07, 27.96], [1.54, 5.61, 27.04], [0.0, 7.06, 26.29]], "largest_force_eV_per_A": 0.019}, "notes_on_the_results": {"warnings": ["Alone, the slab of SiC has states deep in its gap, as a face that isn't fully reconstructed does. Its bare levels, the dipole and the work may therefore be far from a real surface's, and so may the line-up where the crystals hardly bond."]}, "run_times": ["structure search with the learned potential PET-MAD and D3 (252 atoms): 544 s on 16 vCPUs (Intel Xeon).", "r²SCAN+rVV10 potentials and edges of a bulk crystal in our DFT code (8 atoms): 9 s on 16 vCPUs (AMD EPYC).", "HSE06 band edges of a bulk crystal in our DFT code (8 atoms): 6 s on 16 vCPUs (AMD EPYC).", "r²SCAN+rVV10 relaxation of a slab in our DFT code, 3 runs (112 to 252 atoms): 133 to 1,031 s each on 16 vCPUs (AMD EPYC, Intel Xeon).", "r²SCAN+rVV10 single point of a slab in our DFT code (252 atoms): 321 s on 60 vCPUs (Intel Xeon).", "r²SCAN+rVV10 single point of a slab in our DFT code, 2 runs (112 to 140 atoms): 153 to 172 s each on 16 vCPUs (Intel Xeon)."]}